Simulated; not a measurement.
{"material": "amorphous As₃₂Se₆₈", "family": "chalcogenide glasses", "design": {"Ge": 0, "As": 32, "Sb": 0, "Si": 0, "Ga": 0, "chalcogens": {"Se": 100}}, "nominal_atomic_percent": {"As": 32, "Se": 68.0}, "method": "One small cell of this glass, which a learned potential quenched from the melt. r²SCAN-D3 in the DFT code relaxed the atoms without spin, in a cell whose volume the potential had set, and HSE06 was run on the result. A gap lies between a cell's highest filled and lowest empty levels at Γ. The gap without tail states leaves about four orbitals per hundred atoms out of each band. The formation energy is from the elements' crystals, with no correction. The quench is many orders of magnitude faster than any real melt's, and the glass has no hydrogen or pores, so a deposited film may be denser or lighter. This composition may crystallise or unmix when it is really melted. In tests r²SCAN-D3 lowered the potential's resting cells by 20 to 75 meV/atom, so the potential's structures are approximate.", "check_against_measurements": "None of these values has been checked against measurements.", "atoms_in_the_cell": {"As": 26, "Se": 55}, "shows_crystalline_order": false, "formation_energy_ev_per_atom": -0.0, "r2scan_gap_ev": 0.596, "r2scan_gap_without_tail_states_ev": 1.552, "hse06_gap_ev": 1.132, "hse06_gap_without_tail_states_ev": 2.056, "relaxation": {"converged": true, "steps": 18, "energy_change_ev": -2.424, "largest_force_left_ev_per_angstrom": 0.049}, "structure_from_the_learned_potential": {"cubic_cell_side_angstrom": 13.506, "positions_angstrom": {"As": [[3.26, 10.208, 4.887], [8.375, 3.17, 0.467], [8.452, 3.615, 6.788], [10.875, 1.568, 2.508], [1.095, 0.182, 10.428], [5.709, 12.546, 10.556], [12.708, 12.383, 3.397], [9.236, 9.03, 12.491], [1.936, 5.637, 10.617], [11.976, 12.553, 12.211], [10.029, 12.009, 10.666], [4.38, 7.086, 0.773], [8.144, 6.905, 5.169], [10.371, 2.058, 9.131], [1.868, 3.386, 13.469], [11.605, 5.695, 1.84], [7.69, 12.511, 7.702], [1.366, 11.786, 7.483], [4.899, 7.388, 6.077], [11.062, 7.251, 10.434], [0.233, 7.546, 8.068], [5.229, 4.285, 12.461], [7.145, 8.722, 2.074], [7.086, 13.201, 4.055], [1.372, 8.371, 2.22], [11.014, 4.664, 4.972]], "Se": [[6.056, 6.595, 2.439], [11.86, 10.525, 2.09], [9.057, 7.712, 1.018], [3.717, 9.249, 7.067], [1.078, 7.862, 10.286], [10.46, 6.831, 5.899], [13.416, 4.336, 10.142], [12.85, 10.952, 6.366], [9.286, 0.946, 0.79], [5.842, 8.157, 12.65], [8.708, 7.789, 10.424], [3.826, 11.226, 11.303], [3.518, 12.491, 13.245], [2.505, 12.445, 5.479], [3.567, 9.194, 1.649], [4.394, 0.275, 8.913], [1.115, 9.135, 4.514], [9.356, 11.019, 6.764], [4.832, 7.421, 10.659], [8.931, 0.63, 10.487], [10.013, 4.14, 12.428], [12.913, 0.562, 1.671], [12.937, 5.223, 8.035], [12.674, 1.229, 11.477], [9.635, 4.868, 2.985], [5.022, 12.553, 2.947], [2.94, 2.57, 5.422], [0.376, 10.219, 0.975], [8.169, 9.142, 4.253], [11.224, 12.202, 7.538], [8.669, 11.412, 12.596], [0.151, 11.497, 10.855], [3.437, 2.83, 11.715], [2.432, 1.971, 3.212], [6.792, 2.471, 12.291], [1.583, 5.743, 13.002], [3.821, 5.57, 7.283], [6.022, 12.265, 5.977], [8.925, 4.007, 9.126], [3.388, 3.651, 1.856], [11.914, 3.856, 0.279], [0.543, 0.464, 8.097], [5.487, 2.308, 9.12], [13.045, 5.093, 3.683], [11.652, 8.642, 8.571], [5.674, 12.345, 0.705], [6.734, 2.103, 4.189], [2.459, 4.882, 5.498], [11.604, 8.798, 12.226], [6.315, 2.436, 6.582], [9.784, 1.606, 6.824], [7.02, 7.435, 7.267], [10.554, 13.233, 4.043], [6.657, 10.862, 9.137], [5.739, 5.285, 10.292]]}}, "structure_relaxed_by_dft": {"cubic_cell_side_angstrom": 13.506, "positions_angstrom": {"As": [[3.305, 10.5, 4.846], [8.382, 2.996, 0.431], [8.267, 3.232, 6.532], [10.637, 1.364, 2.658], [1.011, 0.544, 10.386], [5.71, 12.805, 10.329], [12.637, 12.222, 3.415], [9.41, 9.117, 12.703], [1.718, 5.393, 10.759], [12.112, 12.395, 12.152], [10.261, 11.697, 10.566], [4.432, 6.842, 0.832], [7.957, 6.739, 5.336], [10.431, 1.969, 8.865], [2.083, 3.237, 0.038], [11.6, 5.793, 1.703], [7.74, 12.626, 7.42], [1.307, 12.03, 7.485], [4.867, 7.741, 6.083], [11.212, 7.237, 10.725], [0.239, 7.57, 8.246], [5.414, 4.057, 12.324], [7.079, 8.573, 2.214], [7.126, 13.275, 3.535], [1.44, 8.261, 2.478], [10.82, 4.724, 4.849]], "Se": [[6.183, 6.359, 2.403], [12.027, 10.358, 1.992], [9.238, 7.97, 1.266], [4.046, 9.792, 7.04], [0.875, 7.686, 10.562], [10.165, 6.618, 6.235], [13.156, 4.287, 10.169], [12.813, 10.896, 6.58], [9.381, 0.84, 0.624], [5.703, 8.082, 12.666], [8.812, 7.809, 10.829], [4.204, 11.156, 11.232], [3.44, 12.332, 13.079], [2.358, 12.632, 5.401], [3.627, 8.923, 1.768], [4.139, 0.216, 8.749], [1.377, 8.994, 4.79], [9.458, 10.963, 6.977], [4.7, 7.136, 10.778], [9.138, 0.298, 10.202], [10.171, 4.143, 12.628], [12.847, 0.616, 1.923], [0.04, 5.099, 7.992], [12.479, 1.178, 11.511], [9.52, 5.273, 2.859], [4.773, 13.248, 2.771], [2.656, 3.303, 5.345], [0.728, 10.17, 1.221], [7.816, 8.991, 4.439], [11.293, 12.215, 7.853], [8.736, 11.343, 12.651], [0.585, 11.726, 10.884], [3.481, 2.766, 11.652], [2.032, 2.593, 3.286], [6.991, 2.282, 12.107], [1.493, 5.579, 13.128], [3.481, 6.152, 7.259], [6.299, 12.153, 5.525], [8.712, 3.598, 8.968], [3.753, 3.361, 1.741], [11.912, 3.657, 0.592], [0.382, 0.671, 7.964], [4.871, 2.446, 8.531], [12.832, 5.596, 3.778], [11.56, 8.481, 8.726], [5.481, 12.114, 0.811], [7.675, 2.044, 3.907], [2.092, 5.682, 5.437], [11.76, 8.926, 12.424], [5.988, 2.405, 6.432], [9.872, 1.437, 6.568], [6.866, 7.387, 7.4], [10.359, 12.797, 3.906], [6.734, 11.074, 9.022], [5.977, 5.229, 10.288]]}}, "run_times": ["a learned potential's quench at 0.5 K/ps in LAMMPS, 4 melts to a run, 4 runs (400 atoms): 6,256 to 6,819 s each on 4 vCPUs (AMD EPYC).", "a learned potential's quench of 6 small cells in LAMMPS (81 atoms): 278 s on 4 vCPUs (AMD EPYC).", "r²SCAN-D3 relaxation, 6 runs (81 to 82 atoms): 177 to 1,015 s each on 16 vCPUs (AMD EPYC, Intel Xeon).", "r²SCAN-D3 single point, 6 runs (81 to 82 atoms): 8 to 16 s each on 16 vCPUs (AMD EPYC).", "HSE06 single point, 6 runs (81 to 82 atoms): 34 to 74 s each on 16 vCPUs (AMD EPYC, Intel Xeon)."]}